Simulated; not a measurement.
{"material": "P6₃/mcm Ti₅Si₃(10-10) on Ia-3 Dy₂O₃(110)", "family": "metals on semiconductors and insulators", "design": {"substrate": "Dy2O3", "film": "Ti5Si3", "fit": 1}, "method": "One abrupt interface between two stoichiometric slabs in vacuum, at 0 K, with the film strained to the substrate. Indices are on the axes of each space group's standard setting. Each crystal was relaxed beforehand in r²SCAN+rVV10 in VASP. The learned potential PET-MAD ranked its faces and endings, and with D3 chose the arrangement, and but for magnetic metals and some other magnets set the film's thinning and inner displacements and each slab's far face, which DFT holds as they are. r²SCAN+rVV10 in our DFT code (PAW, 480 eV, dipole correction) relaxed up to 6 Å on each side of the interface, and the same atoms of each slab alone, for up to three pairs of endings. The values are those of the pair with the highest work of separation less the cost of its two cuts, which is the potential's less what the bare slabs gain in DFT. Band edges are those of the unstrained bulk crystals in HSE06, plus any spin–orbit shift from r²SCAN in VASP, lined up by the atoms' potentials in each slab's middle, and followed to the interface along any field there.", "check_against_measurements": {"summary": "The barriers were compared with published measurements on 249 pairs, whatever face was measured and with a pair's two barriers related by its measured gap, and were 0.45 eV off for electrons and 0.53 for holes (root mean square), with the largest misses on wide gaps. Their differences between two substrates under one metal beat predicting none, though for electrons only narrowly without the gaps of over 5 eV, but those between two metals on one substrate didn't: they were 0.44 eV off against 0.38, though 70% of those measured at 0.2 eV or more had the right sign. The works were compared with those of 62 pairs, mostly from liquid drops on ceramics or glass and then raised by 28% (the median by which the solid metals' calculated surface energies exceed their liquids' measured surface tensions), and were 0.76 J/m² too high on average, most of all on nitrides, SiC and diamond, and their differences were worse than predicting none (1.04 against 0.54 J/m²). The dipole is unchecked. Where two metals' barriers were calculated to differ by 0.65 eV or more, the measured difference was typically a third of that, so a ranking of metals is the calculation's, and may not hold in real contacts. The 25 electron barriers that were calculated at 0.6 eV or less, with 1.5 eV or more for holes, were 0.5 eV too low on average. About a fifth of the library was added after this comparison: most of its magnets, ordered alloys and semimetals, every crystal of over 24 atoms, and those with Pr, Nd or a noble gas. Eleven electron barriers with those metals, seven of them Cr's, were then 0.77 eV off, or 0.43 without Cr on BN, which was 2.2 eV too low. Three more were stopped unfinished.", "properties": {"electron barrier": {"bar": "missed, with an error in a change of substrate of 0.63 eV, against a bar of 0.40 and 1.31 for predicting no change", "least_change_taken_as_resolved": "0.65 eV"}, "hole barrier": {"bar": "missed, with an error in a change of substrate of 0.80 eV, against a bar of 0.40 and 1.71 for predicting no change", "least_change_taken_as_resolved": "0.8 eV"}}, "failed": {"a barrier's change between two metals on one substrate": "an error of 0.44 eV, against a bar of 0.40 and 0.38 for predicting no change", "work of separation": "an error in a change of 1.04 J/m², against a bar of 0.45 and 0.54 for predicting no change"}}, "known_limit": "Against measurements of liquid metals on crystals with a gap, this method's works of separation did worse than predicting no change. They are those of ideal, clean faces, and can be many times the measured ones, above all on diamond, SiC and nitrides. Where our DFT code holds a lanthanide's 4f shell in the core, it uses pslibrary's PAW files with an added f projector. That projector was set by agreement with VASP, so a repeat in VASP isn't wholly independent.", "warnings": ["The 4f electrons of Dy are held in the core, as for a trivalent atom, by pslibrary's PAW files with an added f projector that was set by agreement with VASP.", "Only those faces of Dy₂O₃ that have small cells were tried, so it may have one of lower energy.", "Nothing tests how far the two crystals would react in time, or whether this interface could be grown. Other faces, endings or oxygen contents can give very different values."], "substrate": {"formula": "Dy2O3", "space_group": "Ia-3", "lattice_lengths_A": [10.57, 10.57, 10.57], "face": "(110)", "cells_in_the_ending": 1, "outer_planes_before_relaxing": "Dy₃O₃, DyO₃ at 0.4 Å, DyO₃ at 1.9 Å, Dy₃O₂ at 2.2 Å", "on_the_relaxed_bare_face": "each element's outermost atom lies at a depth of 0.0 Å for O and 0.0 Å for Dy", "hse06_gap_eV": 5.49, "r2scan_rvv10_gap_without_spin_orbit_coupling_eV": 4.43, "spin_orbit_coupling_included": true, "bare_ionisation_energy_eV": 5.86, "bare_electron_affinity_eV": 0.37}, "film": {"formula": "Ti5Si3", "space_group": "P6_3/mcm", "lattice_lengths_A": [7.44, 7.44, 5.104], "face": "(10-10)", "cells_in_the_ending": 1, "outer_planes_before_relaxing": "Ti₂, Ti₂ at 0.5 Å, Si₂ at 0.9 Å, Si₂ at 2.3 Å", "on_the_relaxed_bare_face": "each element's outermost atom lies at a depth of 0.0 Å for Ti and 0.3 Å for Si", "note": "The lattice lengths are the unstrained crystal's, and the bare levels the strained film's.", "bare_work_function_eV": 3.73}, "fit": "2 cells of Ti₅Si₃(10-10) on 1 of Dy₂O₃(110), with [1-21-3] along [1-1-1], in 79.0 Å² and 164 atoms; the film is strained by +3.5% and +0.5% in the plane and −0.8% along its normal", "values": {"electron_barrier_eV": 0.81, "hole_barrier_eV": 4.68, "work_of_separation_J_per_m2": 2.15, "shortest_distance_across_A": 1.92, "interface_dipole_eV": 2.56}, "standard_errors": {}, "definitions": {"electron_barrier_eV": "The substrate's conduction edge less the Fermi level.", "hole_barrier_eV": "The Fermi level less the substrate's valence edge.", "work_of_separation_J_per_m2": "The energy to part the interface into two relaxed slabs, with the film still strained.", "shortest_distance_across_A": "The shortest distance between an atom of the substrate and one of the film.", "interface_dipole_eV": "How far joining raises the film's levels against the substrate's, from where a common vacuum level puts them."}, "search": ["the learned potential PET-MAD, with D3's dispersion, relaxed 64 placings of 6 pairs of endings, and has a work of separation of 2.31 J/m² for this one", "Dy₂O₃ ends, before relaxing and in one cell of its face, in Dy₃O₃, DyO₃ at 0.4 Å, DyO₃ at 1.9 Å, Dy₃O₂ at 2.2 Å", "Ti₅Si₃ ends, before relaxing and in one cell of its face, in Ti₂, Ti₂ at 0.5 Å, Si₂ at 0.9 Å, Si₂ at 2.3 Å", "the potential has no spin, and was given Y in place of Dy"], "other_endings": ["in the same DFT with Ti₅Si₃ ending in Ti₂Si₂, Ti₂ at 1.6 Å, Ti₂ at 2.1 Å, Si₂ at 2.5 Å, which ranks 0.12 J/m² behind: electron barrier 1.46 eV, hole barrier 4.03 eV, dipole +2.18 eV and work of separation 2.06 J/m², with a bare work function of 4.01 eV for Ti₅Si₃ and Ti–O nearest across (its joined cell's furthest atom, of O, moved 1.92 Å; less sure, for a rearranged joined cell)", "in the same DFT with Dy₂O₃ ending in DyO₃, Dy₃O₂ at 0.4 Å, O at 0.6 Å, Dy₃O₃ at 2.1 Å and Ti₅Si₃ ending in Ti₂Si₂, Ti₂ at 1.6 Å, Ti₂ at 2.1 Å, Si₂ at 2.5 Å, which ranks 0.12 J/m² behind: electron barrier 0.90 eV, hole barrier 4.60 eV, dipole +2.55 eV and work of separation 2.05 J/m², with a bare ionisation energy of 6.06 eV for Dy₂O₃, a bare work function of 4.01 eV for Ti₅Si₃ and Si–O nearest across (its joined cell's furthest atom, of O, moved 0.57 Å; less sure, for a field in a slab)"], "bonding": "shortest distance across 1.92 Å (Ti–O, the film's atom first); contacts within 1.17 times their covalent radii and 0.7 Å of both atoms' shortest: Ti–O 11.4 per nm² at 1.92–2.64 Å, Si–Dy 5.1 per nm² at 2.85–3.09 Å, Ti–Dy 2.5 per nm² at 2.91–2.98 Å", "structure": {"cell_A": [[9.154, 0.0, 0.0], [-3.051, 8.63, 0.0], [0.0, 0.0, 43.2]], "symbols": "O Dy O O Dy Dy O O Dy O Dy O O O Dy Dy O O O Dy O Dy O O Dy Dy O O Dy O Dy O O O Dy Dy O O O Dy O Dy O O Dy Dy O O Dy O Dy O O O Dy Dy O O O Dy O Dy O O Dy Dy O O Dy O Dy O O O Dy Dy O O O Dy O Dy O O Dy Dy O O Dy O Dy O O O Dy Dy O O O Dy Ti Ti Si Si Ti Ti Ti Ti Si Si Si Si Ti Ti Ti Ti Ti Ti Si Si Ti Ti Ti Ti Si Si Si Si Ti Ti Ti Ti Ti Ti Si Si Ti Ti Ti Ti Si Si Si Si Ti Ti Ti Ti Ti Ti Si Si Ti Ti Ti Ti Si Si Si Si Ti Ti Ti Ti", "substrate_atoms": 100, "positions_from_the_learned_potential_A": [[0.85, 4.25, 6.61], [4.31, 0.21, 6.79], [3.82, 2.33, 6.67], [6.64, 5.92, 6.82], [1.54, 2.22, 6.97], [4.6, 6.52, 7.0], [2.44, 6.97, 6.86], [-0.66, 1.95, 7.18], [-1.24, 4.16, 7.15], [2.26, 0.02, 7.22], [1.72, 5.34, 8.32], [5.24, 7.82, 8.56], [5.24, 0.81, 8.62], [4.03, 5.22, 8.59], [4.4, 2.99, 8.71], [-1.71, 7.25, 8.63], [6.59, 3.38, 8.85], [2.08, 3.1, 8.89], [-0.47, 5.39, 8.85], [7.47, 1.25, 8.96], [-0.73, 8.53, 10.27], [4.37, 6.62, 10.39], [2.05, 6.43, 10.34], [-0.46, 2.31, 10.53], [-1.51, 4.32, 10.61], [1.52, 8.63, 10.62], [6.58, 6.33, 10.67], [4.05, 2.21, 10.84], [1.73, 2.02, 10.84], [6.84, 0.07, 10.93], [-1.33, 7.41, 12.23], [6.58, 3.23, 12.31], [4.05, 5.57, 12.32], [-0.47, 5.25, 12.4], [1.72, 5.67, 12.47], [7.82, 1.36, 12.47], [2.05, 3.46, 12.55], [0.85, 7.83, 12.63], [0.85, 0.8, 12.64], [4.38, 3.38, 12.71], [3.9, 8.62, 14.02], [7.43, 4.45, 14.1], [-2.32, 6.71, 14.11], [3.78, 1.84, 14.25], [4.58, 6.47, 14.34], [1.53, 2.16, 14.34], [-0.73, 2.48, 14.43], [2.32, 6.24, 14.57], [1.72, 8.49, 14.58], [5.25, 4.32, 14.66], [7.82, 0.94, 15.97], [2.2, 3.51, 16.05], [-0.85, 5.11, 16.06], [1.0, 0.86, 16.13], [-1.72, 7.27, 16.21], [4.38, 2.96, 16.21], [0.47, 7.7, 16.29], [5.11, 7.37, 16.36], [5.63, 1.09, 16.38], [1.33, 5.53, 16.45], [5.38, 4.23, 17.76], [1.33, 2.3, 17.84], [8.16, 2.11, 17.85], [2.58, 6.61, 17.99], [4.58, 0.0, 18.08], [-1.53, 4.32, 18.08], [3.53, 2.02, 18.17], [-2.05, 6.52, 18.31], [4.77, 6.33, 18.32], [0.73, 4.4, 18.4], [4.77, 3.1, 19.7], [0.47, 7.53, 19.82], [0.98, 1.25, 19.81], [5.62, 0.92, 19.9], [7.8, 1.36, 19.9], [1.73, 5.66, 19.91], [5.12, 7.76, 20.09], [6.96, 3.54, 20.19], [3.9, 5.1, 20.14], [-1.74, 7.68, 20.16], [0.81, 4.41, 21.57], [4.34, 0.08, 21.55], [3.71, 2.3, 21.55], [6.87, 6.12, 21.78], [1.48, 2.17, 21.78], [4.62, 6.4, 21.84], [2.43, 6.83, 21.86], [8.42, 2.01, 22.0], [-1.29, 4.2, 22.16], [2.12, 0.01, 22.17], [1.85, 5.43, 23.42], [5.16, 7.8, 23.61], [5.17, 0.63, 23.62], [4.2, 4.93, 23.55], [4.19, 2.69, 23.67], [-1.74, 7.21, 23.63], [6.46, 3.27, 24.28], [1.97, 3.2, 23.77], [-0.4, 5.37, 24.12], [7.33, 1.2, 23.66], [4.16, 1.96, 36.53], [-0.71, 2.17, 36.52], [6.25, 0.49, 36.59], [6.35, 3.65, 36.59], [4.77, 8.0, 35.01], [4.77, 4.75, 35.01], [-1.33, 4.22, 34.47], [6.3, 2.06, 34.47], [-0.23, 1.83, 34.11], [3.68, 2.3, 34.11], [6.74, 0.13, 32.73], [5.86, 3.99, 32.73], [1.72, 2.06, 32.36], [-2.85, 8.53, 32.36], [7.82, 2.61, 31.83], [4.78, 1.51, 31.84], [4.02, 8.5, 30.23], [5.54, 4.25, 30.25], [3.17, 2.7, 30.24], [0.28, 1.45, 30.25], [4.83, 1.54, 28.71], [7.82, 2.6, 28.65], [4.77, 6.39, 28.12], [3.27, 4.22, 28.07], [5.95, 4.11, 27.77], [6.69, 0.1, 27.72], [3.7, 2.22, 26.45], [-0.35, 1.74, 26.31], [-1.31, 4.23, 25.81], [6.23, 2.18, 26.21], [4.94, 4.92, 25.47], [4.86, 7.85, 25.6], [-1.94, 6.27, 36.53], [2.34, 6.49, 36.52], [0.15, 4.8, 36.59], [0.24, 7.96, 36.59], [1.72, 3.68, 35.01], [1.72, 0.44, 35.01], [1.72, 8.53, 34.47], [0.2, 6.38, 34.47], [2.82, 6.14, 34.11], [6.73, 6.61, 34.11], [0.64, 4.45, 32.73], [-0.24, 8.31, 32.73], [4.77, 6.38, 32.36], [3.25, 4.22, 32.36], [1.72, 6.93, 31.83], [-1.33, 5.83, 31.84], [0.97, 4.2, 30.24], [-0.56, 8.56, 30.26], [6.21, 6.99, 30.26], [3.34, 5.74, 30.24], [-1.27, 5.86, 28.71], [1.76, 6.86, 28.62], [1.71, 2.03, 28.14], [-2.84, 8.52, 28.15], [-0.12, 8.29, 27.8], [0.6, 4.44, 27.74], [6.81, 6.57, 26.45], [2.81, 6.18, 26.26], [1.78, 8.6, 25.56], [0.23, 6.36, 26.0], [1.79, 0.48, 25.81], [1.6, 3.36, 25.64]], "relaxed_positions_A": [[0.85, 4.25, 6.61], [4.31, 0.21, 6.79], [3.82, 2.33, 6.67], [6.64, 5.92, 6.82], [1.54, 2.22, 6.97], [4.6, 6.52, 7.0], [2.44, 6.97, 6.86], [-0.66, 1.95, 7.18], [-1.24, 4.16, 7.15], [2.26, 0.02, 7.22], [1.72, 5.34, 8.32], [5.24, 7.82, 8.56], [5.24, 0.81, 8.62], [4.03, 5.22, 8.59], [4.4, 2.99, 8.71], [-1.71, 7.25, 8.63], [6.59, 3.38, 8.85], [2.08, 3.1, 8.89], [-0.47, 5.39, 8.85], [7.47, 1.25, 8.96], [-0.73, 8.53, 10.27], [4.37, 6.62, 10.39], [2.05, 6.43, 10.34], [-0.46, 2.31, 10.53], [-1.51, 4.32, 10.61], [1.52, 8.63, 10.62], [6.58, 6.33, 10.67], [4.05, 2.21, 10.84], [1.73, 2.02, 10.84], [6.84, 0.07, 10.93], [-1.33, 7.41, 12.23], [6.58, 3.23, 12.31], [4.05, 5.57, 12.32], [-0.47, 5.25, 12.4], [1.72, 5.67, 12.47], [7.82, 1.36, 12.47], [2.05, 3.46, 12.55], [0.85, 7.83, 12.63], [0.85, 0.8, 12.64], [4.38, 3.38, 12.71], [3.9, 8.62, 14.02], [7.43, 4.45, 14.1], [-2.32, 6.71, 14.11], [3.78, 1.84, 14.25], [4.58, 6.47, 14.34], [1.53, 2.16, 14.34], [-0.73, 2.48, 14.43], [2.32, 6.24, 14.57], [1.72, 8.49, 14.58], [5.25, 4.32, 14.66], [7.82, 0.94, 15.97], [2.2, 3.51, 16.05], [-0.85, 5.11, 16.06], [1.0, 0.86, 16.13], [-1.72, 7.27, 16.21], [4.38, 2.96, 16.21], [0.47, 7.7, 16.29], [5.11, 7.37, 16.36], [5.63, 1.09, 16.38], [1.33, 5.53, 16.45], [5.38, 4.23, 17.76], [1.33, 2.3, 17.84], [8.16, 2.11, 17.85], [2.58, 6.61, 17.99], [4.58, 0.0, 18.08], [-1.53, 4.32, 18.08], [3.53, 2.02, 18.17], [-2.05, 6.52, 18.31], [4.77, 6.33, 18.32], [0.73, 4.4, 18.4], [4.79, 3.09, 19.71], [0.47, 7.53, 19.78], [0.98, 1.27, 19.78], [5.62, 0.92, 19.87], [7.8, 1.37, 19.91], [1.73, 5.67, 19.94], [5.12, 7.76, 20.05], [6.96, 3.54, 20.14], [3.9, 5.1, 20.11], [-1.74, 7.7, 20.17], [0.79, 4.42, 21.55], [4.33, 0.09, 21.56], [3.72, 2.31, 21.53], [6.88, 6.13, 21.74], [1.48, 2.19, 21.8], [4.62, 6.39, 21.84], [2.42, 6.82, 21.83], [8.41, 2.01, 21.96], [-1.31, 4.2, 22.21], [2.12, 0.03, 22.1], [1.82, 5.44, 23.43], [5.17, 7.79, 23.57], [5.2, 0.64, 23.56], [4.22, 4.96, 23.54], [4.23, 2.71, 23.67], [-1.72, 7.26, 23.61], [6.52, 3.27, 24.2], [2.01, 3.24, 23.73], [-0.42, 5.37, 24.07], [7.34, 1.21, 23.65], [4.18, 1.96, 36.55], [-0.69, 2.17, 36.55], [6.28, 0.49, 36.62], [6.37, 3.65, 36.62], [4.8, 8.0, 35.03], [4.8, 4.75, 35.03], [-1.3, 4.22, 34.5], [6.32, 2.06, 34.5], [-0.21, 1.83, 34.13], [3.7, 2.3, 34.13], [6.77, 0.13, 32.76], [5.88, 3.99, 32.75], [1.75, 2.06, 32.38], [-2.83, 8.53, 32.38], [7.85, 2.61, 31.86], [4.8, 1.51, 31.86], [4.04, 8.49, 30.24], [5.56, 4.26, 30.25], [3.2, 2.7, 30.25], [0.29, 1.45, 30.26], [4.86, 1.57, 28.7], [7.86, 2.6, 28.63], [4.78, 6.4, 28.12], [3.32, 4.21, 28.05], [6.0, 4.15, 27.76], [6.72, 0.14, 27.72], [3.69, 2.19, 26.42], [-0.39, 1.7, 26.25], [-1.29, 4.25, 25.76], [6.2, 2.2, 26.21], [4.94, 4.96, 25.46], [4.85, 7.81, 25.56], [-1.92, 6.28, 36.55], [2.36, 6.49, 36.55], [0.18, 4.8, 36.62], [0.27, 7.96, 36.62], [1.75, 3.68, 35.03], [1.75, 0.44, 35.03], [1.75, 8.53, 34.5], [0.22, 6.38, 34.5], [2.84, 6.14, 34.13], [6.75, 6.61, 34.13], [0.66, 4.45, 32.76], [-0.22, 8.31, 32.75], [4.8, 6.38, 32.38], [3.27, 4.22, 32.38], [1.74, 6.93, 31.86], [-1.3, 5.83, 31.86], [1.01, 4.19, 30.24], [-0.54, 8.58, 30.28], [6.24, 6.99, 30.26], [3.36, 5.73, 30.25], [-1.24, 5.91, 28.68], [1.78, 6.85, 28.64], [1.72, 2.05, 28.14], [-2.83, 8.52, 28.14], [-0.07, 8.33, 27.84], [0.63, 4.47, 27.72], [6.81, 6.57, 26.4], [2.79, 6.16, 26.27], [1.79, 8.59, 25.52], [0.22, 6.42, 25.98], [1.78, 0.42, 25.85], [1.57, 3.29, 25.6]], "largest_force_eV_per_A": 0.056}, "run_times": ["structure search with the learned potential PET-MAD and D3 (164 atoms): 961 s on 16 vCPUs (AMD EPYC).", "r²SCAN+rVV10 potentials and edges of a bulk crystal in our DFT code (40 atoms): 9 s on 16 vCPUs (AMD EPYC).", "HSE06 band edges of a bulk crystal in our DFT code (40 atoms): 116 s on 60 vCPUs (AMD EPYC).", "r²SCAN+rVV10 relaxation of a slab in our DFT code, 6 runs (64 to 164 atoms): 51 to 462 s each on 16 vCPUs (AMD EPYC).", "r²SCAN+rVV10 single point of a slab in our DFT code, 7 runs (64 to 164 atoms): 29 to 536 s each on 16 vCPUs (AMD EPYC, Intel Xeon).", "r²SCAN+rVV10 relaxation of a slab in our DFT code (164 atoms): 1,743 s on 16 vCPUs (AMD EPYC)."]}